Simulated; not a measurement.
{"title": "Diffusion of He through Mo, as an interstitial", "series": ["He in elemental metals, between the sites", "Light impurities in Mo, between the sites"], "method": "Plane-wave PAW DFT in VASP 6.6.1, in a neutral periodic cell of the ideal crystal, of fixed size, with no spin–orbit coupling. The supercells have no spin, though PBEsol tested the guest's main structures for a moment. The learned potentials PET-MAD-S 1.6 and PET-OMAD-S 1.0 proposed structures and shaped the optimiser's steps, and give none of the values. r²SCAN relaxed them with quicker settings: a coarse 2×2×2 k-mesh, a smearing of 0.2 eV, a cutoff of 400 eV, and softer PAW datasets, some with fewer semicore shells. Those also gave the guest's force constants, by central differences with the host held still. Its final energies are single points at 500 eV, with the recommended or harder datasets, on a 5×5×5 mesh in the coarse mesh's density (Harris's energy), extrapolated from a smearing of 0.1 eV to none. For those each structure was given any symmetry that it had within 0.1 Å, and stretched to those datasets' lattice, which was relaxed at 800 eV. r²SCAN+rVV10, PBEsol and RPBE gave single points at those structures on the coarse mesh, stretched to each one's own lattice (for r²SCAN+rVV10 only to first order, by the pressure), and take r²SCAN's correction for the mesh and its force constants. Each relaxed its own gases and elements.", "search": "Between them the potentials found 4 forms and tried 64 paths. r²SCAN's runs on those that could matter numbered 4 for single points, 2 for relaxations and 2 for searches for saddles. Each new saddle that converged was followed down to its ends. Twenty random cases were searched again, harder and from another seed but with the same potentials. They gave no path that was over 0.02 eV (1%) lower. The guest may push out a host atom that stays near, but the crystal has no other defect. In a real film, grain boundaries are often much faster than the lattice.", "definitions": "A migration barrier is the highest saddle of the lowest path found on which the guest can travel without end in those directions, over its lowest form. Directions are on the conventional cell's three axes. The diffusivity is a lone interstitial's, from harmonic transition-state theory for each hop found, summed over the crystal's network of them. It counts only the guest's own vibrations, and leaves out the host's, tunnelling, recrossing, expansion, melting and changes of phase. The theory fails where a barrier is under a few kT, and an error of 0.1 eV is 0.75 decades at 400 °C. The activation energy and D₀ are those of the tangent to ln D against 1/kT. The permeability is the interstitials' steady flux times a film's thickness, with 1 bar of each named gas on one side and no guest on the other. It assumes a dilute solution, surfaces in equilibrium with the gases, and that no compound of the guest forms, so under a reactive gas it's only a coefficient, to be scaled down to the guest's real activity. A relaxation volume is the defect's swelling of the crystal at a fixed shape: the rise in the cell's pressure times its volume, over the bulk modulus for an even scaling of the perfect crystal. A free crystal's can differ much where the crystal is anisotropic or its atoms shift under pressure, and a small one even in sign. The strain energy is roughly what the even swelling would release, and hasn't been taken off.", "known_errors": "We found no sound measurement for this sort of guest and host, so these values are unchecked. In tests, a still finer mesh moved barriers by up to 0.04 eV (3%) in eight cases, harder datasets at 600 eV by up to 0.01 eV (1%) in six, and a self-consistent density by as much in five. The fine mesh's own correction can be 0.2 eV (about 10%), so the path that the coarse one chose may not be quite the lowest. The cell's size wasn't tested. Relaxation volumes come from the coarse mesh, and were up to 12% off for five interstitials, and probably about 20% for copper's vacancy, though one doubtful test gave 50%. A hop that seemed to lie well under the highest had only one single point, which can miss its top.", "doubts": ["Some of these results are doubtful; see the notes after them."], "host": {"name": "Mo", "structure": "body-centred cubic", "space_group": "Im-3m (229)", "r²SCAN lattice constants, Å": [3.156, 3.156, 3.156], "r²SCAN bulk modulus, under a uniform stretch with no relaxation, GPa": 270, "supercell": "108 sites, about 13 Å or more from their images"}, "traps": "In r²SCAN, a vacancy binds this guest by 3.67 eV. With vacancies in equilibrium, r²SCAN has only about 10^-4 of the guests as interstitials at 400 °C. So a measured diffusivity would be that much lower, unless the guest moves faster with vacancies, which wasn't calculated. Such traps lower the effective diffusivity, but not the steady permeation by interstitials.", "values": {"migration barrier in all three dimensions, eV": {"static": {"r²SCAN": 0.08, "r²SCAN+rVV10": 0.08, "PBEsol": 0.07, "RPBE": 0.06}, "with zero-point energies": {"r²SCAN": 0.07, "r²SCAN+rVV10": 0.07, "PBEsol": 0.06, "RPBE": 0.05}}, "agreement": "r²SCAN, r²SCAN+rVV10, PBEsol and RPBE put the lowest static barrier from 0.06 to 0.08 eV, a spread of 25% of r²SCAN's value.", "diffusivity": {"log₁₀ D, with D in m²/s": {"100 °C": {"r²SCAN": -8.2, "r²SCAN+rVV10": -8.3, "PBEsol": -8.2, "RPBE": -8.0}, "400 °C": {"r²SCAN": -7.8, "r²SCAN+rVV10": -7.8, "PBEsol": -7.7, "RPBE": -7.6}, "800 °C": {"r²SCAN": -7.5, "r²SCAN+rVV10": -7.5, "PBEsol": -7.5, "RPBE": -7.5}}, "activation energy at 400 °C, eV": {"r²SCAN": 0.08, "r²SCAN+rVV10": 0.08, "PBEsol": 0.08, "RPBE": 0.06}, "log₁₀ D₀ at 400 °C, with D₀ in m²/s": {"r²SCAN": -7.2, "r²SCAN+rVV10": -7.2, "PBEsol": -7.2, "RPBE": -7.2}}, "log₁₀ of the permeability, in atoms m⁻¹ s⁻¹": {"under He": {"100 °C": {"r²SCAN": -58.1, "r²SCAN+rVV10": -58.3, "PBEsol": -55.3, "RPBE": -59.2}, "400 °C": {"r²SCAN": -24.9, "r²SCAN+rVV10": -25.0, "PBEsol": -23.4, "RPBE": -25.6}, "800 °C": {"r²SCAN": -9.6, "r²SCAN+rVV10": -9.6, "PBEsol": -8.6, "RPBE": -10.0}}}}, "the lowest form, in r²SCAN": {"form": "The guest lies 1.76 Å from the nearest site, which is one of Mo.", "guest's nearest atoms' distances, Å": {"Mo": [1.93, 1.93, 1.93, 1.93]}, "guest's Bader charge, e": -0.19, "guest's Bader volume, Å³": 3.4, "quanta of the guest's vibrations, meV": [55, 61, 61], "relaxation volume, Å³": 6.0, "strain energy of the fixed cell, eV": 0.02, "atoms around the guest (x y z from it, Å)": "Mo 0.00 -1.72 -0.88; Mo -1.72 0.00 0.88; Mo 0.00 1.72 -0.88; Mo 1.72 0.00 0.88; Mo 0.00 1.59 2.38; Mo 0.00 -1.59 2.38; Mo 1.59 0.00 -2.38; Mo -1.59 0.00 -2.38"}, "the highest saddle for travel in all three dimensions, in r²SCAN": {"on a hop in which": "the guest moves 1.12 Å", "form": "The guest lies 1.61 Å from the nearest site, which is one of Mo.", "guest's nearest atoms' distances, Å": {"Mo": [1.84, 1.87, 1.87]}, "guest's Bader charge, e": -0.18, "guest's Bader volume, Å³": 3.4, "quanta of the guest's vibrations across the path, meV": [75, 79], "relaxation volume, Å³": 6.3, "strain energy of the fixed cell, eV": 0.02, "atoms around the guest (x y z from it, Å)": "Mo -1.30 0.00 -1.30; Mo 0.49 -1.74 0.49; Mo 0.49 1.74 0.49; Mo -1.18 0.00 2.09; Mo 2.09 0.00 -1.18; Mo 2.03 0.00 2.03; Mo -2.72 1.58 0.44; Mo -2.72 -1.58 0.44; Mo 0.44 1.58 -2.72; Mo 0.44 -1.58 -2.72"}, "path": {"about": "These hops can be repeated without end, with any steps between forms that differ by under 0.35 Å, which are taken to have no barrier and aren't listed. Energies here are r²SCAN's with the quicker settings, which can be 0.1 eV or more off, over form A, which is the lowest. A form with no energy wasn't fully relaxed in DFT, and its shape may be a learned potential's.", "forms": {"A": {"energy, eV": 0.0, "form": "The guest lies 1.76 Å from the nearest site, which is one of Mo.", "guest's nearest atoms' distances, Å": {"Mo": [1.93, 1.93, 1.93, 1.93]}}}, "hops": [{"from": "A", "to": "A", "in which": "the guest moves 1.12 Å", "top, eV": 0.08}]}, "notes_on_the_results": {"doubts": ["With zero-point energies the barrier is under 2 kT at 400 °C, so the diffusivities are only rough."]}, "run_times": ["a perfect crystal, relaxed in r²SCAN in VASP, 3 runs (1 atoms): 62 to 124 s each on 32 vCPUs (AMD EPYC).", "a perfect crystal, relaxed in PBEsol in VASP, 2 runs (1 atoms): 40 to 48 s each on 32 vCPUs (AMD EPYC).", "a perfect crystal, relaxed in RPBE in VASP, 2 runs (1 atoms): 36 to 49 s each on 32 vCPUs (AMD EPYC).", "a perfect crystal, relaxed in r²SCAN+rVV10 in VASP, 2 runs (1 atoms): 50 to 160 s each on 32 vCPUs (AMD EPYC).", "a reference gas, relaxed in r²SCAN in VASP, with its vibrations (1 atoms): 48 s on 16 vCPUs (AMD EPYC).", "a reference gas, relaxed in PBEsol in VASP, with its vibrations (1 atoms): 33 s on 16 vCPUs (AMD EPYC).", "a reference gas, relaxed in RPBE in VASP, with its vibrations (1 atoms): 43 s on 16 vCPUs (AMD EPYC).", "a reference gas, relaxed in r²SCAN+rVV10 in VASP, with its vibrations (1 atoms): 65 s on 16 vCPUs (AMD EPYC).", "single points in r²SCAN and r²SCAN+rVV10 in VASP, with Bader charges by critic2, and r²SCAN's levels on the fine mesh, 3 runs (108 to 109 atoms): 5,588 to 9,405 s each on 32 vCPUs (AMD EPYC).", "a PBEsol single point in VASP, on the coarse mesh, 3 runs (108 to 109 atoms): 1,063 to 1,689 s each on 16 vCPUs (AMD EPYC).", "a RPBE single point in VASP, on the coarse mesh, 3 runs (108 to 109 atoms): 1,213 to 3,835 s each on 16 vCPUs (AMD EPYC).", "a search for forms and paths with the learned potential PET-MAD-S 1.6, which only proposes structures (109 atoms): 2,959 s on 8 vCPUs (AMD EPYC).", "a search for forms and paths with the learned potential PET-OMAD-S 1.0, which only proposes structures (109 atoms): 793 s on 8 vCPUs (AMD EPYC).", "the choice of the next runs, with any further paths from the learned potential PET-MAD-S 1.6, 4 runs: 2 s each on 4 vCPUs (AMD EPYC, Intel Xeon).", "a r²SCAN single point in VASP, to screen a proposed structure, 4 runs (109 atoms): 1,088 to 1,343 s each on 16 vCPUs (AMD EPYC).", "a r²SCAN relaxation in VASP, with the guest's force constants, 2 runs (109 atoms): 3,926 to 12,151 s each on 32 vCPUs (AMD EPYC, Intel Xeon).", "a r²SCAN search for a saddle in VASP, with the guest's force constants and a descent to its ends, 2 runs (109 atoms): 4,050 to 6,991 s each on 32 vCPUs (AMD EPYC, Intel Xeon).", "PBEsol single points in VASP, with and without spin, 2 runs (109 atoms): 3,581 to 3,633 s each on 16 vCPUs (AMD EPYC)."]}